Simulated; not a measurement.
{"formula": "PbAc3Ga5O14", "space_group": "P321", "property": "orbital make-up of the electronic states", "method": {"name": "r²SCAN, with Löwdin's projections of the states", "program": "our DFT code", "known_error": "In our tests on 61 crystals, our DFT code and VASP agreed within 0.05 eV on a centre and 1 point on a share nine times in ten, but another choice of orbitals often changes a share by 10 to 60% of itself, and typically moves a centre by 0.1 eV, or by 0.3 for an early metal's d and 0.7 for a metal's p."}, "notes": ["Our DFT code projects the states on free atoms' orbitals, made orthogonal by Löwdin's method, and our own script averages over energy, so counts and shares are approximate.", "A shell's centre is the mean energy of the middle 80% of its filled states, over all its element's atoms, and its marks are the means around their 10% and 90% points. Its count includes its share of the bonds, so a formally empty shell has one too.", "What a shell has below the lowest energy that is counted, as in the 2s bands of N, O and F, is left out, so its count can be short.", "Energies are from the valence-band top, and states are counted down to −12 eV, or −17 for Pb 6s and Ga 4s. A shell may have gaps between its marks, so its centre is a mean and needn't be a level. Weight in a distant band can pull a mark far out, and the centre too.", "The shares of the highest filled and the lowest empty state are means over any states that are degenerate with them. Those within 0.3 eV can differ, since a flatter band nearby can outweigh that state.", "The rest of the states lies in shells that aren't named, such as most elements' outer s, or in no orbital, as between the atoms. At the lowest empty state it is so large that the named shells are a poor description. Most metals' empty p shells aren't projected on, so their neighbours' counts and shares take in part of that weight.", "The d shell of Ac is wide enough to take in part of the neighbours' states, so its weight in the filled states can be too high.", "The f shell of Ac is empty in the free atom, so its count is mixed in from other states, and its weight in the filled states depends much on the projection.", "These states are calculated without spin–orbit coupling, which would split Pb 6p.", "The remaining notes are on the crystal's structure and ground state.", "The gap in r²SCAN is typically 20 to 30% too narrow, by our tests."], "structure": {"cell": {"a": 8.468, "c": 5.27}, "sites": [["Pb", "1a", 0, 0, 0], ["Ga", "2d", "1/3", "2/3", 0.4742], ["Ga", "3f", 0.7513, 0, 0.5], ["Ac", "3e", 0.4309, 0, 0], ["O", "2d", "1/3", "2/3", 0.8173], ["O", "6g", 0.0922, 0.2341, 0.7528], ["O", "6g", 0.1531, 0.6938, 0.3146]], "relaxed_in": "r²SCAN", "starting_structure": "a guess, made by putting other elements into another crystal's structure, and relaxing or resizing it with learned potentials"}, "values": {"filled_shells": {"Pb 6s": {"electrons_per_atom": 0.9, "centre_eV": -6.59, "lower_mark_eV": -6.9, "upper_mark_eV": -4.8}, "Pb 6p": {"electrons_per_atom": 0.9, "centre_eV": -2.92, "lower_mark_eV": -4.2, "upper_mark_eV": -1.5}, "Ga 4s": {"electrons_per_atom": 0.5, "centre_eV": -4.91, "lower_mark_eV": -7.0, "upper_mark_eV": -3.4}, "Ga 4p": {"electrons_per_atom": 0.8, "centre_eV": -2.78, "lower_mark_eV": -4.7, "upper_mark_eV": -1.4}, "Ac 6d": {"electrons_per_atom": 1.0, "centre_eV": -2.13, "lower_mark_eV": -4.5, "upper_mark_eV": -0.7}, "Ac 5f": {"electrons_per_atom": 0.4, "centre_eV": -1.83, "lower_mark_eV": -5.1, "upper_mark_eV": -0.4}, "O 2p": {"electrons_per_atom": 4.9, "centre_eV": -1.65, "lower_mark_eV": -4.3, "upper_mark_eV": -0.3}}, "shares_within_0.3_eV_of_the_valence_band_top_percent": {"O 2p": 94, "Ac 5f": 1, "Ac 6d": 1, "the rest": 4}, "shares_within_0.3_eV_of_the_conduction_band_bottom_percent": {"O 2p": 31, "Pb 6s": 23, "Ga 4s": 7, "Ac 6d": 3, "Ga 4p": 1, "Ac 5f": 1, "the rest": 35}, "shares_of_the_highest_filled_state_percent": {"O 2p": 95, "Ac 5f": 1, "Ac 6d": 1, "the rest": 4}, "shares_of_the_lowest_empty_state_percent": {"O 2p": 26, "Pb 6s": 20, "Ga 4s": 8, "Ac 6d": 2, "the rest": 43}}, "ground_state": {"method": "r²SCAN", "program": "our DFT code", "energy_above_hull_meV_per_atom": 0, "magnetic_order": "none"}, "run_times": {"this_property": ["Our DFT code, r²SCAN single point with density of states (23 atoms, 80 k-points, 704-point k-mesh for the density of states): 2.2 min on 16 vCPUs (Intel Xeon)."]}}